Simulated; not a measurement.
{"series": "MoSe₂ on WSe₂, parallel", "what_changes": "the vertical field", "about": "These values are gathered from the members' own records, and the series may have further members that aren't given here. A pair of members is compared in the methods that have both. The methods disagree on it if two put it in opposite orders, each by more than any stated margin, and it's otherwise too close to tell if one is within that margin. Signs are counted likewise. A percentage is null where the mean size is within the margin. Agreement between methods doesn't show that they're right.", "quantities": [{"quantity": "the gap in the first hollow (AbA BcB), in eV", "methods_and_checks": ["Plane-wave PAW DFT in VASP, for free-standing layers with static nuclei, each in its method's own structure. Any values in HSE06 or the RPA are instead single points on the r²SCAN+rVV10 structures. Each layer's type of structure is assumed, and it may never have been made in that form. A stacking's letters are its planes' sites from the bottom, with capitals for the anions and a space between layers. A step is the electrostatic potential in the vacuum above less that below. The response to a field wasn't checked against measurements. The atoms are held."], "members": [{"member": "−2 V/nm", "r²SCAN+rVV10": 1.203, "LDA": 1.168, "HSE06": 1.534}, {"member": "−1 V/nm", "r²SCAN+rVV10": 1.27, "LDA": 1.189}, {"member": "−0.4 V/nm", "r²SCAN+rVV10": 1.308, "LDA": 1.197}, {"member": "0 V/nm", "r²SCAN+rVV10": 1.332, "LDA": 1.202, "HSE06": 1.712}, {"member": "+0.4 V/nm", "r²SCAN+rVV10": 1.355, "LDA": 1.205}, {"member": "+1 V/nm", "r²SCAN+rVV10": 1.387, "LDA": 1.207}, {"member": "+2 V/nm", "r²SCAN+rVV10": 1.435, "LDA": 1.204, "HSE06": 1.826}], "agreement": {"margin": 0.003, "all methods": {"on_each_member's_sign": {"agree": 7, "disagree": 0}, "on_each_pair's_order": {"agree": 16, "disagree": 0, "too_close_to_tell": 5}}, "LDA against r²SCAN+rVV10": {"on_each_member's_sign": {"agree": 7, "disagree": 0}, "on_each_pair's_order": {"agree": 16, "disagree": 0, "too_close_to_tell": 5}, "mean_difference": -0.131, "mean_absolute_difference_as_percent_of_the_mean_size": 9.9, "mean_absolute_difference_in_changes_between_members_as_percent_of_their_mean_size": 84.4}, "HSE06 against r²SCAN+rVV10": {"on_each_member's_sign": {"agree": 3, "disagree": 0}, "on_each_pair's_order": {"agree": 3, "disagree": 0}, "mean_difference": 0.367, "mean_absolute_difference_as_percent_of_the_mean_size": 27.8, "mean_absolute_difference_in_changes_between_members_as_percent_of_their_mean_size": 25.9}}}, {"quantity": "the gap in the second hollow (AbA CaC), in eV", "methods_and_checks": ["Plane-wave PAW DFT in VASP, for free-standing layers with static nuclei, each in its method's own structure. Any values in HSE06 or the RPA are instead single points on the r²SCAN+rVV10 structures. Each layer's type of structure is assumed, and it may never have been made in that form. A stacking's letters are its planes' sites from the bottom, with capitals for the anions and a space between layers. A step is the electrostatic potential in the vacuum above less that below. The response to a field wasn't checked against measurements. The atoms are held."], "members": [{"member": "−2 V/nm", "r²SCAN+rVV10": 1.131, "LDA": 1.1, "HSE06": 1.443}, {"member": "−1 V/nm", "r²SCAN+rVV10": 1.214, "LDA": 1.134}, {"member": "−0.4 V/nm", "r²SCAN+rVV10": 1.255, "LDA": 1.153}, {"member": "0 V/nm", "r²SCAN+rVV10": 1.282, "LDA": 1.163, "HSE06": 1.657}, {"member": "+0.4 V/nm", "r²SCAN+rVV10": 1.307, "LDA": 1.173}, {"member": "+1 V/nm", "r²SCAN+rVV10": 1.344, "LDA": 1.186}, {"member": "+2 V/nm", "r²SCAN+rVV10": 1.398, "LDA": 1.202, "HSE06": 1.79}], "agreement": {"margin": 0.003, "all methods": {"on_each_member's_sign": {"agree": 7, "disagree": 0}, "on_each_pair's_order": {"agree": 21, "disagree": 0}}, "LDA against r²SCAN+rVV10": {"on_each_member's_sign": {"agree": 7, "disagree": 0}, "on_each_pair's_order": {"agree": 21, "disagree": 0}, "mean_difference": -0.117, "mean_absolute_difference_as_percent_of_the_mean_size": 9.2, "mean_absolute_difference_in_changes_between_members_as_percent_of_their_mean_size": 61.4}, "HSE06 against r²SCAN+rVV10": {"on_each_member's_sign": {"agree": 3, "disagree": 0}, "on_each_pair's_order": {"agree": 3, "disagree": 0}, "mean_difference": 0.36, "mean_absolute_difference_as_percent_of_the_mean_size": 28.3, "mean_absolute_difference_in_changes_between_members_as_percent_of_their_mean_size": 30.0}}}, {"quantity": "the energy of the second hollow (AbA CaC) over the first hollow (AbA BcB), in meV per cell", "methods_and_checks": ["Plane-wave PAW DFT in VASP, for free-standing layers with static nuclei, each in its method's own structure. Any values in HSE06 or the RPA are instead single points on the r²SCAN+rVV10 structures. Each layer's type of structure is assumed, and it may never have been made in that form. A stacking's letters are its planes' sites from the bottom, with capitals for the anions and a space between layers. A step is the electrostatic potential in the vacuum above less that below. The response to a field wasn't checked against measurements. The atoms are held."], "members": [{"member": "−2 V/nm", "r²SCAN+rVV10": 2.05, "LDA": 3.11}, {"member": "−1 V/nm", "r²SCAN+rVV10": 1.55, "LDA": 2.42}, {"member": "−0.4 V/nm", "r²SCAN+rVV10": 1.25, "LDA": 2.01}, {"member": "0 V/nm", "r²SCAN+rVV10": 1.05, "LDA": 1.74}, {"member": "+0.4 V/nm", "r²SCAN+rVV10": 0.85, "LDA": 1.46}, {"member": "+1 V/nm", "r²SCAN+rVV10": 0.55, "LDA": 1.05}, {"member": "+2 V/nm", "LDA": 0.36}]}, {"quantity": "the energy of the bridge over the first hollow (AbA BcB), in meV per cell"}]}